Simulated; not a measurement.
{"film": "amorphous In–W–Zn oxide (In:W:Zn = 3:1:2)", "defect": "an oxygen vacancy", "series": "Oxygen vacancies in amorphous In–W–Zn oxide (In:W:Zn = 3:1:2), from site to site", "method": "Plane-wave PAW DFT in our DFT code, at the one k-point (¼, ¼, ¼) and at the film's own fixed lattice. r²SCAN found the structures, with the middle of a smooth cutoff at 330 eV in the searches and then at 540 eV. HSE06, DD-PBE0 and HISS are single points at those structures, at 510 eV. DD-PBE0 has 1/ε∞ = 0.254 of exact exchange, by the film's calculated ε∞, and HISS is a double range-separated hybrid. An even number of electrons was relaxed without spin, and then tested for a lower magnetic state in r²SCAN, but in the hybrids' single points only at saddles with a narrow gap, and where W has about a fifth or more of r²SCAN's highest filled level. \"HSE06, relaxed\" is no single point, but has each structure converged again in HSE06. At each charge DFT relaxed starting structures about the site, and for a full shell that stayed there a learned potential proposed more. The lowest form at the site was taken, which needn't be the lowest in the cell. Where hops were searched, it then settled, step by step, into any lower minimum that it reaches with its electrons kept, either over less than 0.2 eV or, if that minimum is no hop away, by a way no higher than its lowest hop. Values are for the settled form unless they say otherwise. No search was made for single electrons on one or two W ions, which r²SCAN may not hold. A vacancy lies at that O site of the perfect film which is left over when all O are matched to those by the least movement, so it can move while trapped electrons stay on some of the same metals. An ionised one often settles at another site, and its main level then includes that move. Annealing, which wasn't done, would let an ionised one find lower sites and the glass close up further about it, and so raise its levels. Where no other start held two electrons, some moved metals or an O by 1 to 3 Å to make room for them, and how fast such a form arises is unknown. A hop moves an O or H by over 1.5 Å to another site, or changes what an H is bonded to. It keeps any trapped electrons at every minimum and saddle on its way, and in r²SCAN has a barrier back of at least 0.15 eV. Its barrier is r²SCAN's highest saddle over the start, with no zero-point energy or correction for images. Where it has several, those within 0.1 eV of that one were tested too, and some lower ones, as where its prefactor is large. Its rate adds the waiting time over any of them that lengthens the wait by a quarter or more in some method. An untested one may still be the slowest. A rate is along that one way, and counts no time in any minimum but the start. A hop's end may fall further. A single hop may be undone, so these aren't the activation energies of diffusion. Climbing-image nudged elastic bands (NEBs) ran towards the likeliest neighbouring minima. A saddle was sought at each hump, and any that converged was relaxed down both sides, until saddles, or NEBs with no hump, joined the two ends, or a few rounds had run. The lowest hops found are given, with each sort of end in turn. Rates are from harmonic transition-state theory with quantum modes and no thermal expansion, times Skodje and Truhlar's tunnelling factor for a parabolic barrier. A prefactor is one saddle's rate divided by exp(−barrier/kT), so it includes the zero-point energy, which the barrier leaves out. Every method's rate has r²SCAN's prefactor, in which any other mode within 15 cm⁻¹ of zero counts as 15. The modes are the whole cell's, at the lower cutoff. Structures and charges are r²SCAN's. A metal counts as bonded to O and to H within 2.65 and 2.45 Å for In, 2.55 and 2.25 Å for W and 2.5 and 2.25 Å for Zn. A bond to O is broken or made if it passes that by 0.15 Å on both sides. Coordinates are in Å from the O, the vacant site, the H or the middle of two H.", "film's_making": "The film is modelled by 6 cubic and periodic cells of 155 atoms, with no surface and no hydrogen of their own. They're fully oxidised (In at +3, W at +6, Zn at +2), so no cation dopes them, and they have no carriers. A learned potential cooled each from a melt, at 30 K/ps from 1,900 to 700 K, at no pressure. Its cations began mixed at random, and cells so small can't show whether they would separate. r²SCAN relaxed the cells to zero pressure, though a cube keeps a shear stress, mostly of 1 to 2 GPa, and aged them: it put a vacancy (neutral, and +2) or a proton at each O, or a hydride beside each metal atom, relaxed, undid that and relaxed again, and kept forms that were over 0.04 eV lower with no O–O or metal–metal bond. A wider search can still find lower ones. A sputtered or ALD film isn't made so, and its structure may differ.", "known_errors": "A random sample of defects was repeated, across some tens of amorphous oxides of In or Sn with various other cations. At the same structures, 55 r²SCAN barriers differed in VASP by 0.04 eV (root mean square; 5% of their mean). Against the RPA at the same structures, 227 barriers differed by 14% of their mean in r²SCAN, 8% in HSE06, 7% in DD-PBE0 and 18% in HISS (root mean squares). On average r²SCAN's were 7% lower, and HISS's 7% higher. The following tests are of the same methods in amorphous In–Ga–Zn oxides, and not in this film. At 34 sites r²SCAN's search was repeated with twice the effort and another seed. Of their 50 lowest barriers, 37 stayed within 0.05 eV. The rest moved by a median of 24%, and three several-fold, mostly as the defect began in another form. At the full cutoff and with opposite finite differences, 12 hops' r²SCAN prefactors moved by 0.08 of a decade (root mean square; 20%), but the harmonic approximation itself wasn't tested. Converged again in cells eight times as large, in r²SCAN at the lower cutoff, 61 barriers moved by 0.10 eV (root mean square; 12% of their mean), and most where the defect rearranges the film widely. Nine more had saddles whose filled level lay over r²SCAN's conduction edge or within 0.3 eV of it, and at least four of those ionised. Even with their electrons kept at the defect, the nine fell by 25% on average (17% in HSE06 at those structures), and two by over 75%. ", "lab_check": "Nothing that this method gives for defects in this film has been checked against measurements. Against six measured amorphous oxides with Sn or Mg, HSE06's gaps were on average 31% too narrow, and HISS's and DD-PBE0's 12 and 15% off (root mean squares). What follows is of the same method in oxides of In, Ga and Zn alone. We found no measured barrier or rate that is known to be this defect's, so these values are unchecked. Models of films' anneals and transistors' drift that were built on like calculations have missed their tests against measurements.", "cell": {"atoms": "In30 W10 Zn20 O95", "side_Å": 12.66, "film's_density_g/cm³": 6.67}, "site": "cell 4, site 153 (W2), an O that was chosen at random, apart from its cell's others, but its defect then led to a lower form of the cell, in which it needn't be a typical one", "charges": [{"charge": "+2", "start": {"vacant_O_site_in_the_perfect_film,_which_isn't_the_chosen_one": {"its_metals_(and_how_many_O_each_has)": "W at 1.83 Å (5 O), W at 2.09 Å (5 O)", "Bader_charge_e": -1.13, "electron's_potential_energy_over_the_mean_at_O_eV": -0.11}}, "search": "11 relaxations at neighbouring places, 17 NEBs and 19 saddles", "hops": [{"hop": "the vacancy moves", "saddles_on_the_way": 1, "at_the_highest": "a rearrangement on the way", "film's_change": {"furthest_move": "O by 1.52 Å", "move_over_0.5_Å": "6 O and 2 Zn", "bonds_broken": "2 In–O and 3 Zn–O", "bonds_made": "2 In–O, 1 W–O and 2 Zn–O"}, "saddle": {"its_unstable_mode_moves_most": "O", "moving_O's_metals": "W at 1.80 Å (5 O), In at 2.22 Å (6 O)", "atoms_within_3.5_Å_of_the_moving_O_xyz": "O 0.00 0.00 0.00; W 0.25 -0.35 -1.75; In 0.72 -0.40 2.06; O 0.94 1.88 1.51; O 0.88 1.94 -1.52; O -0.20 -2.04 -1.83; W 0.48 2.75 -0.01; O -0.80 -1.80 2.08; O 1.96 -0.35 -2.17; O -0.77 0.24 -3.19; O -1.23 3.16 0.01", "imaginary_wavenumber_cm⁻¹": 62}, "end": {"metals_about_the_emptied_site": "In2W"}, "end_over_the_start_eV": {"r²SCAN": 0.12, "HSE06": 0.1, "DD-PBE0": 0.11, "HISS": 0.18}, "barrier_eV": {"r²SCAN": 0.29, "HSE06": 0.23, "DD-PBE0": 0.24, "HISS": 0.31, "HSE06, relaxed": 0.22}, "barrier's_range_across_methods": {"eV": 0.09, "percent_of_their_mean": 34}, "repeats": [{"method": "Exact exchange with RPA correlation in our DFT code, on r²SCAN's orbitals, with a screening cutoff of 200 eV and at the same k-point and structures. The program warns of so coarse a mesh, but in one InGaZnO₄ cell a 2×2×2 one moved a level and two barriers by under 0.01 eV (about 1% of a barrier).", "barrier_eV": 0.24}], "zero-point_change_eV": 0.01, "rates": {"100 °C": {"prefactor_THz": 6.8, "log10_of_the_rate_per_second": {"r²SCAN": 9.0, "HSE06": 9.7, "DD-PBE0": 9.6, "HISS": 8.6, "HSE06, relaxed": 9.8}, "range_in_decades": 1.2}, "250 °C": {"prefactor_THz": 7.5, "log10_of_the_rate_per_second": {"r²SCAN": 10.1, "HSE06": 10.6, "DD-PBE0": 10.6, "HISS": 9.9, "HSE06, relaxed": 10.7}, "range_in_decades": 0.9}, "400 °C": {"prefactor_THz": 7.8, "log10_of_the_rate_per_second": {"r²SCAN": 10.8, "HSE06": 11.2, "DD-PBE0": 11.1, "HISS": 10.6, "HSE06, relaxed": 11.2}, "range_in_decades": 0.7}}, "notes": ["At the end, relaxing in HSE06 led to another structure, with a move of 0.7 Å, so that has no value."]}, {"hop": "the vacancy moves", "saddles_on_the_way": 1, "film's_change": {"furthest_move": "O by 2.45 Å", "move_over_0.5_Å": "4 O, 3 Zn and 1 W", "bonds_broken": "3 In–O, 1 W–O and 4 Zn–O", "bonds_made": "1 In–O, 1 W–O and 3 Zn–O"}, "saddle": {"its_unstable_mode_moves_most": "O", "moving_O's_metals": "W at 1.74 Å (4 O)", "atoms_within_3.5_Å_of_the_moving_O_xyz": "O 0.00 0.00 0.00; W 0.90 -1.49 -0.11; O 2.07 1.41 0.06; O -2.50 0.52 -0.41; W 1.19 1.93 1.47; In -1.40 1.10 -2.07; O 2.32 -1.19 -1.08; O -0.17 -2.66 -0.97; O -0.51 2.44 1.35; O 1.44 -2.02 1.54; O -0.39 2.82 -1.32; O 1.36 0.74 2.83", "imaginary_wavenumber_cm⁻¹": 106}, "end": {"metals_about_the_emptied_site": "In2WZn"}, "end_over_the_start_eV": {"r²SCAN": 0.51, "HSE06": 0.48, "DD-PBE0": 0.49, "HISS": 0.53, "HSE06, relaxed": 0.47}, "barrier_eV": {"r²SCAN": 0.7, "HSE06": 0.68, "DD-PBE0": 0.69, "HISS": 0.76, "HSE06, relaxed": 0.68}, "barrier's_range_across_methods": {"eV": 0.08, "percent_of_their_mean": 12}, "zero-point_change_eV": 0.0, "rates": {"100 °C": {"prefactor_THz": 11.0, "log10_of_the_rate_per_second": {"r²SCAN": 3.6, "HSE06": 3.8, "DD-PBE0": 3.8, "HISS": 2.8, "HSE06, relaxed": 3.9}, "range_in_decades": 1.1}, "250 °C": {"prefactor_THz": 12.0, "log10_of_the_rate_per_second": {"r²SCAN": 6.4, "HSE06": 6.5, "DD-PBE0": 6.5, "HISS": 5.8, "HSE06, relaxed": 6.6}, "range_in_decades": 0.8}, "400 °C": {"prefactor_THz": 13.0, "log10_of_the_rate_per_second": {"r²SCAN": 7.9, "HSE06": 8.0, "DD-PBE0": 8.0, "HISS": 7.4, "HSE06, relaxed": 8.0}, "range_in_decades": 0.6}}}, {"hop": "the vacancy moves", "saddles_on_the_way": 2, "film's_change": {"furthest_move": "O by 2.39 Å", "move_over_0.5_Å": "6 O and 2 Zn", "bonds_broken": "4 In–O, 1 W–O and 3 Zn–O", "bonds_made": "2 In–O, 2 W–O and 2 Zn–O"}, "saddle": {"its_unstable_mode_moves_most": "O", "moving_O's_metals": "Zn at 1.87 Å (3 O), In at 2.12 Å (6 O), W at 2.37 Å (5 O), Zn at 2.42 Å (4 O)", "atoms_within_3.5_Å_of_the_moving_O_xyz": "O 0.00 0.00 0.00; Zn 0.77 -1.65 0.43; In -1.87 0.77 -0.65; W 0.45 1.56 1.72; Zn 0.31 -0.30 -2.38; O -0.63 2.40 0.45; O 0.31 0.05 2.65; O -0.56 1.42 -2.34; O -1.09 -1.57 -2.40; O 2.13 1.82 1.35; O 2.16 -1.72 1.68; Zn 0.41 2.87 -1.64; O 0.57 -3.33 -0.54", "imaginary_wavenumber_cm⁻¹": 104}, "end": {"metals_about_the_emptied_site": "In3Zn"}, "end_over_the_start_eV": {"r²SCAN": 0.3, "HSE06": 0.26, "DD-PBE0": 0.26, "HISS": 0.22, "HSE06, relaxed": 0.24}, "barrier_eV": {"r²SCAN": 0.79, "HSE06": 0.69, "DD-PBE0": 0.69, "HISS": 0.7, "HSE06, relaxed": 0.67}, "barrier's_range_across_methods": {"eV": 0.12, "percent_of_their_mean": 16}, "zero-point_change_eV": 0.02, "rates": {"100 °C": {"prefactor_THz": 5.1, "log10_of_the_rate_per_second": {"r²SCAN": 2.0, "HSE06": 3.4, "DD-PBE0": 3.4, "HISS": 3.3, "HSE06, relaxed": 3.6}, "range_in_decades": 1.6}, "250 °C": {"prefactor_THz": 5.7, "log10_of_the_rate_per_second": {"r²SCAN": 5.1, "HSE06": 6.1, "DD-PBE0": 6.1, "HISS": 6.0, "HSE06, relaxed": 6.3}, "range_in_decades": 1.1}, "400 °C": {"prefactor_THz": 6.0, "log10_of_the_rate_per_second": {"r²SCAN": 6.9, "HSE06": 7.6, "DD-PBE0": 7.6, "HISS": 7.5, "HSE06, relaxed": 7.7}, "range_in_decades": 0.9}}}]}, {"charge": "0", "start": {"vacant_O_site_in_the_perfect_film,_which_isn't_the_chosen_one": {"its_metals_(and_how_many_O_each_has)": "W at 1.97 Å (6 O), Zn at 2.12 Å (4 O), In at 2.22 Å (5 O), In at 2.42 Å (5 O)", "Bader_charge_e": -1.26, "electron's_potential_energy_over_the_mean_at_O_eV": 0.07}, "trapped_electrons": {"of_the_highest_filled_level": "In with 4 O has 24% (and gains 0.72 e), Zn with 4 O has 15% (and gains 0.28 e)", "closest_of_those_metals": "In–Zn at 2.49 Å, against 3.17 in the perfect film"}}, "search": "36 relaxations at neighbouring places, 69 NEBs and 67 saddles", "ionising": "It can give electrons to the conduction band. In r²SCAN the lowest such way found has its top 0.11 eV over the start. That is only an upper bound, and has no rate, since the band lies well over its true edge at this k-point. That way is lower than any hop that was found at this charge, so in r²SCAN it would probably ionise first.", "hops": [{"hop": "the vacancy moves", "saddles_on_the_way": 2, "at_the_highest": "a rearrangement on the way", "film's_change": {"furthest_move": "O by 2.09 Å", "move_over_0.5_Å": "8 O, 3 In, 1 Zn and 1 W", "bonds_broken": "5 In–O, 1 W–O and 1 Zn–O", "bonds_made": "2 In–O, 3 W–O and 1 Zn–O"}, "saddle": {"its_unstable_mode_moves_most": "In", "moving_O's_metals": "Zn at 1.96 Å (4 O), In at 2.13 Å (5 O), In at 2.15 Å (5 O)", "atoms_within_3.5_Å_of_the_moving_O_xyz": "O 0.00 0.00 0.00; Zn -0.98 0.93 1.42; In 1.77 0.83 -0.85; In -1.69 -0.39 -1.27; O -2.78 0.25 0.60; O -0.88 -2.35 -1.35; In -0.15 -2.85 0.55; O 1.99 -0.84 -2.01; O -0.43 0.09 3.14; O -0.63 -0.17 -3.15; In -0.10 3.27 0.24; O 1.93 2.67 0.14; O 1.11 -2.10 2.35; O 0.96 2.03 -2.48; O -1.76 -2.35 1.74", "imaginary_wavenumber_cm⁻¹": 67}, "end": {"trapped_electrons": {"of_the_highest_filled_level": "In with 4 O has 20% (and gains 0.63 e), In with 4 O has 15% (and gains 0.46 e)", "closest_of_those_metals": "In–In at 2.82 Å, against 3.34 in the perfect film"}, "metals_about_the_emptied_site": "In2Zn"}, "end_over_the_start_eV": {"r²SCAN": -0.7, "HSE06": -0.91, "DD-PBE0": -0.91, "HISS": -1.06}, "barrier_eV": {"r²SCAN": 0.31, "HSE06": 0.32, "DD-PBE0": 0.33, "HISS": 0.45}, "barrier's_range_across_methods": {"eV": 0.14, "percent_of_their_mean": 39}, "repeats": [{"method": "Exact exchange with RPA correlation in our DFT code, on r²SCAN's orbitals, with a screening cutoff of 200 eV and at the same k-point and structures. The program warns of so coarse a mesh, but in one InGaZnO₄ cell a 2×2×2 one moved a level and two barriers by under 0.01 eV (about 1% of a barrier).", "barrier_eV": 0.31}], "zero-point_change_eV": -0.01, "other_saddles_that_slow_it": [{"over_r²SCAN's_highest_eV": {"r²SCAN": -0.05, "HSE06": -0.18, "DD-PBE0": -0.19, "HISS": -0.3}, "imaginary_wavenumber_cm⁻¹": 41, "zero-point_change_eV": 0.01, "prefactor_THz": {"100 °C": 0.21, "250 °C": 0.2, "400 °C": 0.2}}], "rates": {"100 °C": {"prefactor_THz": 1.1, "log10_of_the_rate_per_second": {"r²SCAN": 7.5, "HSE06": 7.7, "DD-PBE0": 7.5, "HISS": 5.9}, "range_in_decades": 1.7}, "250 °C": {"prefactor_THz": 1.0, "log10_of_the_rate_per_second": {"r²SCAN": 8.6, "HSE06": 8.9, "DD-PBE0": 8.8, "HISS": 7.7}, "range_in_decades": 1.2}, "400 °C": {"prefactor_THz": 1.0, "log10_of_the_rate_per_second": {"r²SCAN": 9.2, "HSE06": 9.5, "DD-PBE0": 9.4, "HISS": 8.6}, "range_in_decades": 0.9}}, "notes": ["Its rates count the other saddle given too, while the barrier and the prefactor beside them are those of r²SCAN's highest alone. A height over it is from single points at both saddles, as the search left them, with spin tested only at a narrow gap."]}], "notes": ["The search went on past any minimum in which its electrons stayed on the same two metals, or in the same lone pair of a Sn, Sb or Ge, and counted that as its own site.", "At the start, relaxing in HSE06 led to another structure, with a move of 0.8 Å, so that has no value."]}], "note_on_the_runs": "A run of rough relaxations has up to four, with the time of all and the steps of the longest.", "run_times": ["rough r²SCAN relaxations of a search, in our DFT code, 18 runs (154 atoms): 158 to 1,725 s each on 4 vCPUs (AMD EPYC, Intel Xeon).", "rough r²SCAN bands, with their saddles and descents, in our DFT code, 86 runs (154 atoms): 144 to 5,048 s each on 4 vCPUs (AMD EPYC, Intel Xeon).", "r²SCAN saddle search and single point, in our DFT code, 5 runs (154 atoms): 207 to 587 s each on 8 vCPUs (AMD EPYC, Intel Xeon).", "single points in HSE06, DD-PBE0, HISS, with the search for lower states, in our DFT code, 8 runs (154 atoms): 42 to 128 s each on one H100.", "HSE06 saddle search and single point, in our DFT code, 4 runs (154 atoms): 31 to 53 s each on one H100.", "r²SCAN relaxation and single point, in our DFT code, 4 runs (154 atoms): 220 to 515 s each on 8 vCPUs (AMD EPYC, Intel Xeon).", "HSE06 relaxation and single point, in our DFT code, 4 runs (154 atoms): 22 to 42 s each on one H100.", "the whole cell's rough r²SCAN force constants, by finite differences, in our DFT code, 7 runs (154 atoms): 155 to 181 s each on one H100.", "single point with r²SCAN, then the RPA, in our DFT code, 4 runs (154 atoms): 85 to 93 s each on one H100.", "single points in r²SCAN, HSE06, DD-PBE0, HISS, with the search for lower states, in our DFT code, 3 runs (154 atoms): 48 to 151 s each on one H100."]}